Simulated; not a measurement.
{"reaction": "Ir(hfac)(CO) + NH3 → IrH(hfac)(NH2)(CO)", "what": "Oxidative addition in the gas: the metal inserts into the N–H bond of NH3.", "abbreviations": {"hfac": "hexafluoroacetylacetonate, C5HO2F6"}, "about": "One reaction of two uncharged molecules in the gas. The first is a precursor for atomic layer or chemical vapour deposition, a fragment of one or the product of its earlier exchanges, and the other a co-reactant, etchant, by-product or radical that it may meet. Such reactions run where doses overlap, and are only analogues of those on a surface. The reaction was listed by rule, so the same pair may react faster in another way, and its molecules may never have been made. Each is taken as a monomer, though some, such as BH3 and many of Al's, dimerise. Formulas show which atoms are joined, and no multiple bonds.", "method": {"program": "PySCF 2.15.1, in Gaussian basis sets with density fitting. Elements beyond Kr have scalar-relativistic core potentials, and lighter ones no relativity.", "search": "The learned potential OrbMol-v2 searched each molecule's shapes, conformers and spins. It sought the path from random guesses with the bonds half made, and by drawing the free molecules together, and followed each saddle down on both sides. Isomers of one complex are taken to interconvert freely.", "structures": "The lowest few forms of each molecule and the lowest path's saddles were relaxed in ωB97X-D3(BJ), in def2-TZVP with def2-SVP on C and H. So were that path's intermediates, and the reactants' complex and the deepest one where the potential binds them by over 34 kJ/mol, in one whole spin. That functional also gave the harmonic vibrations (by finite differences), the dipoles, the Mayer bond orders and the Hirshfeld charges, whose free atoms are spherical, spin-restricted Hartree–Fock ones.", "energies": "Single points on those structures in def2-TZVPD, with no counterpoise correction. ωB97M-V is the main method, and each molecule has the spin that is lowest in it. Open shells are unrestricted, and so is a singlet saddle, pair's complex or molecule with a partly filled d shell, where ωB97X-D3(BJ) finds that lower. Those states were tested for stability only in that functional, from which the others start. The d⁰ molecules of Cr, Ru and Os were tested too, unless a doubt says otherwise, but are taken as open shells only where all four functionals prefer that by 8 kJ/mol or more, since exact exchange favours it. Other singlet molecules are restricted and untested. r²SCAN has no exact exchange, and usually puts barriers too low. Spin–orbit coupling is left out, but for the levels of free O, OH and halogen atoms, which are from separate first-order PBE0 runs in our DFT code.", "thermal_terms": "Ideal gases at 1 bar, of rigid rotors with unscaled harmonic vibrations, each in one conformer. The entropy of modes under about 100 cm⁻¹ is damped by Grimme's formula. All the methods share these terms.", "rates": "Transition-state theory from the free reactants over each saddle, with Eckart's tunnelling. That is in series with their meeting, as hard spheres 5 Å across, and with the products' parting, by detailed balance with such a meeting (or for a single product, with its falling apart at kT/h). They're forward rates, in the limit of high pressure, with any complex in a steady state. An error of 10 kJ/mol changes one eightfold at 300 °C. The shared entropies' error can be tenfold too, and isn't in the spread."}, "known_errors": ["Against measurements on small molecules, ωB97M-V missed three of our five marks. Its reaction enthalpies are off by 7 kJ/mol on average (8%) in 27 cases with no transition metal, which passed, and by 20 (24%) in 14 with one, which missed. Its 16 rates of abstraction are off threefold on average, which passed. Its 12 other rates are off twentyfold, and their changes between like cases by 106%, which missed. The worst are its only two of transition metals: Ti(NMe2)4 with NH3 is ten million times too slow, for no known reason, and Fe(CO)4 with H2, which changes spin, 20,000 times too fast. Its 20 activation energies are off by 7 kJ/mol (42%), which missed. In that order CCSD(T), which lacks that Ti case, is off by 6%, 16%, elevenfold, eightfold and 21%. Four more cases have no calculated rate. Nearly all the rates are of silanes and germanes, and none is of Mo, W, Ru, Rh or Ir, nor of an exchange between centres, a silylation, an addition to an oxo or a transfer of O.", "In 47 random cases with a rate, most of them small, a separate search from other random starts gave one over ten times higher in 1 (2%), by 300,000 times, and over ten times lower in 2.", "DFT refines only the potential's lowest saddle for a stage, unless that fails. "], "molecules": {"Ir(hfac)(CO)": {"spin": "singlet", "charges_e": ["Ir +0.16"], "dipole_D": 1.16, "symmetry_number": 1}, "NH3": {"spin": "singlet", "reacting_bonds": ["N–H 1.01 Å, order 1.00"], "charges_e": ["N -0.33"], "dipole_D": 1.7, "symmetry_number": 3}, "IrH(hfac)(NH2)(CO)": {"spin": "singlet", "reacting_bonds": ["Ir–N 1.92 Å, order 1.13", "Ir–H 1.55 Å, order 0.94"], "charges_e": ["Ir +0.26"], "dipole_D": 1.32, "symmetry_number": 1}}, "the_parted_bond_in_the_product": "N–H 2.98 Å, order 0.06", "reaction_enthalpy_at_298_K_kJ_mol": {"ωB97M-V": -137.8, "PW6B95-D3(BJ)": -128.7, "PBE0-D3(BJ)": -139.7, "r²SCAN-D4": -153.4, "range": "24.7 kJ/mol, 18% of their mean size", "signs": "agree"}, "of_which_zero_point_kJ_mol": 4.4, "reaction_entropy_at_298_K_J_mol_K": -151.3, "ωB97M-V_reaction_free_energy_at_1_bar_kJ_mol": {"100 °C": -81.1, "200 °C": -65.7, "300 °C": -50.6, "400 °C": -35.7}, "paths": [{"whole_spin": "singlet", "tries": 264, "path": "The lowest found. A lower one may exist.", "stages": [{"saddle_between": "the reactants' complex and the product, by descents on the potential, whose saddle is like this one", "imaginary_mode_cm-1": "1032i", "enthalpy_over_the_free_reactants_at_298_K_kJ_mol": {"ωB97M-V": -71.2, "PW6B95-D3(BJ)": -68.8, "PBE0-D3(BJ)": -80.9, "r²SCAN-D4": -92.5, "range": "23.7 kJ/mol, 30% of their mean size", "signs": "agree"}, "of_which_zero_point_kJ_mol": -2.1, "entropy_at_298_K_J_mol_K": -153.2, "parting": ["N–H 1.55 Å, order 0.33"], "forming": ["Ir–N 2.03 Å, order 0.81", "Ir–H 1.59 Å, order 0.72"], "charge_on_the_first_reactants_atoms_e": -0.02, "structure_Å": "Ir 0.00 0.00 0.00; C 1.00 0.23 1.52; O 1.61 0.37 2.48; O -1.14 -0.32 -1.68; C -0.83 0.05 -2.85; C 0.35 0.66 -3.29; H 0.46 0.88 -4.35; C 1.41 0.97 -2.42; O 1.48 0.80 -1.18; C 2.69 1.60 -3.01; F 2.88 2.82 -2.47; F 2.64 1.73 -4.34; F 3.75 0.84 -2.71; C -1.94 -0.27 -3.88; F -1.60 0.09 -5.13; F -3.06 0.38 -3.54; F -2.20 -1.58 -3.88; N -1.50 -0.96 0.97; H -1.27 0.56 0.78; H -2.37 -1.03 0.47; H -1.65 -0.90 1.97"}], "lowest_complexes_found": [{"what": "the reactants' complex", "enthalpy_over_the_free_reactants_at_298_K_kJ_mol": {"ωB97M-V": -215.6, "PW6B95-D3(BJ)": -213.9, "PBE0-D3(BJ)": -222.2, "r²SCAN-D4": -222.3, "range": "8.4 kJ/mol, 4% of their mean size", "signs": "agree"}, "entropy_at_298_K_J_mol_K": -152.8, "parting": ["N–H 1.02 Å, order 0.96"], "forming": ["Ir–N 2.08 Å, order 0.65", "Ir–H 2.57 Å, order 0.00"], "charge_on_the_first_reactants_atoms_e": -0.33}]}], "rates": {"°C": [100, 200, 300, 400], "log10_rate_constant_cm3_per_molecule_and_s": {"ωB97M-V": [-9.3, -9.2, -9.2, -9.2], "PW6B95-D3(BJ)": [-9.3, -9.2, -9.2, -9.2], "PBE0-D3(BJ)": [-9.3, -9.2, -9.2, -9.1], "r²SCAN-D4": [-9.3, -9.2, -9.2, -9.1], "range": [0.0, 0.0, 0.0, 0.1]}, "ωB97M-V_log10_chance_per_collision": [0.0, 0.0, 0.0, -0.1], "ωB97M-V_limited_at_300_°C_by": "the reactants' meeting, so this is only a ceiling, and the need to line up can make the real rate far lower", "ωB97M-V_tunnelling_factor_at_the_highest_saddle": [1.0, 1.0, 1.0, 1.0]}, "doubts": ["A single product has to lose its energy in collisions, so at a reactor's low pressure the rate can be far lower, or the product may fall apart in another way.", "Some of these results are doubtful; see the notes after them."], "notes_on_the_results": {"doubts": ["In ωB97X-D3(BJ) IrH(hfac)(NH2)(CO) has a singlet form at least 86 kJ/mol lower, in which a new H–N bond has formed and a ligand has left the Ir, so it may not last.", "Its highest saddle lies below the free reactants in electronic energy, where transition-state theory overstates the rate. No barrier was sought on the way into the complex before it.", "At 100 °C and 1 bar a complex's free energy in ωB97M-V is 77 kJ/mol under both the free reactants' and the products'. So once collisions have cooled it the pair can be held there, and the products may come far more slowly than this rate, which counts only free reactants."]}, "run_times": ["search over shapes, conformers and spins, with the learned potential OrbMol-v2, 3 runs (4 to 21 atoms): 12 to 108 s each on 4 vCPUs (AMD EPYC, Intel Xeon).", "ωB97X-D3(BJ) relaxations and vibrations, and single points in four functionals, in PySCF (17 atoms): 5,385 s on 16 vCPUs (Intel Xeon).", "ωB97X-D3(BJ) relaxations and vibrations, and single points in four functionals, in PySCF (4 atoms): 16 s on 4 vCPUs (AMD EPYC).", "ωB97X-D3(BJ) relaxations and vibrations, and single points in four functionals, in PySCF (21 atoms): 3,594 s on 32 vCPUs (AMD EPYC).", "search for a reaction's path, with the learned potential OrbMol-v2, 3 runs (21 atoms): 567 to 753 s each on 16 vCPUs (AMD EPYC).", "ωB97X-D3(BJ) saddle search and vibrations, and single points in four functionals, in PySCF (21 atoms): 2,231 s on 32 vCPUs (AMD EPYC).", "ωB97X-D3(BJ) relaxation of a complex, its vibrations, and single points in four functionals, in PySCF (21 atoms): 3,028 s on 32 vCPUs (AMD EPYC)."]}